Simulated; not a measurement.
{"formula": "Sc4RuRh3", "space_group": "I4/mmm", "property": "Bader charges", "method": {"name": "r²SCAN, with Bader's analysis of the density", "program": "our DFT code", "known_error": "In our tests on over 100 crystals, our DFT code's and VASP's mean charges of an element differed by 0.01 e in the median, and by about 0.3 e at most, in perchlorates, where our DFT code's match a calculation with all the electrons."}, "notes": ["Sites are numbered by element in the order of the structure's list, and are given only where an element's atoms differ by 0.05 e or more.", "A Bader charge is not an oxidation state: in a salt it's usually smaller, and in an alloy it also counts how the atoms share the space.", "Our own script averages the atoms' charges, and gives any maximum of the density on a bond between two like atoms of a non-metal or metalloid to those atoms.", "Electrons between the atoms, as in an electride, count as an atom's unless the density has a maximum there."], "caution": "The crystal's structure or ground state is in some doubt; see the notes after the results.", "structure": {"cell": {"a": 4.531, "c": 12.81}, "sites": [["Sc", "8g", 0, 0.5, 0.1236], ["Ru", "2a", 0, 0, 0], ["Rh", "2b", 0, 0, 0.5], ["Rh", "4e", 0, 0, 0.25]], "relaxed_in": "r²SCAN", "starting_structure": "a guess, made by putting other elements into another crystal's structure, and relaxing or resizing it with learned potentials"}, "values": {"mean_charges_e": {"Sc": 1.55, "Ru": -1.53, "Rh": -1.55}, "charges_of_unlike_sites_e": {"Rh1": -1.61, "Rh2": -1.52}, "mean_basin_volumes_Å3": {"Sc": 10.0, "Ru": 22.9, "Rh": 22.8}}, "ground_state": {"method": "r²SCAN", "program": "our DFT code", "energy_above_hull_meV_per_atom": 0, "magnetic_order": "none"}, "notes_on_the_results": {"notes": ["The remaining notes are on the crystal's structure and ground state.", "Learned potentials relaxed some other structures of this formula and put them higher, and DFT didn't calculate them, so one may still be lower."]}, "run_times": {"this_property": ["Our DFT code, r²SCAN single point with Bader charges (8 atoms, 800 k-points): 19 s on 4 vCPUs (AMD EPYC)."]}}